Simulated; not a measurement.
{"material": "P2₁/c GeS₂(001) on P-3m1 CaMg₂As₂(10-11)", "family": "junctions of semiconductors and insulators", "design": {"substrate": "CaMg2As2", "film": "GeS2", "fit": 1}, "method": "One abrupt interface between two stoichiometric slabs in vacuum, at 0 K, with the film strained to the substrate. Indices are on the axes of each space group's standard setting. Each crystal was relaxed beforehand in r²SCAN+rVV10 in VASP. The learned potential PET-MAD ranked its faces and endings, and with D3 chose the arrangement, and but for magnetic metals and some other magnets set the film's thinning and inner displacements and each slab's far face, which DFT holds as they are. r²SCAN+rVV10 in our DFT code (PAW, 480 eV, dipole correction) relaxed up to 6 Å on each side of the interface, and the same atoms of each slab alone, for up to three pairs of endings. The values are those of the pair with the highest work of separation less the cost of its two cuts, which is the potential's less what the bare slabs gain in DFT. Band edges are those of the unstrained bulk crystals in HSE06, plus any spin–orbit shift from r²SCAN in VASP, lined up by the atoms' potentials in each slab's middle, and followed to the interface along any field there.", "check_against_measurements": {"summary": "The valence offsets were compared with published measurements on 103 pairs, whatever face was measured, and the conduction offsets on 40, many of them derived from measured gaps. They were 0.91 and 0.93 eV off (root mean square). Half of the valence offsets were within 0.38 eV, but 19 missed by over 1 eV, and the worst by 3.9 eV. Sorted afterwards, those with a face that is said to be made neutral by a partly filled plane, or with a warning of a field, did no better than predicting no change, and those with a gap of over 6 eV were about 1.2 eV off. The work and the dipole are unchecked. About a fifth of the library was added after this comparison: most of its magnets, ordered alloys and semimetals, every crystal of over 24 atoms, and those with Pr, Nd or a noble gas.", "properties": {"valence offset": {"bar": "missed, with a mean error in a change of 0.92 eV, against a bar of 0.35 and 1.76 for predicting no change", "least_change_taken_as_resolved": "0.95 eV"}, "conduction offset": {"bar": "missed, with a mean error in a change of 0.70 eV, against a bar of 0.35 and 1.42 for predicting no change", "least_change_taken_as_resolved": "0.95 eV"}}}, "warnings": ["Only those faces of GeS₂ that have small cells were tried, so it may have one of lower energy.", "Nothing tests how far the two crystals would react in time, or whether this interface could be grown. Other faces, endings or oxygen contents can give very different values."], "substrate": {"formula": "CaMg2As2", "space_group": "P-3m1", "lattice_lengths_A": [4.335, 4.335, 7.099], "face": "(10-11)", "cells_in_the_ending": 1, "outer_planes_before_relaxing": "Mg, CaAs at 0.9 Å, As at 1.3 Å, Mg at 2.0 Å", "on_the_relaxed_bare_face": "each element's outermost atom lies at a depth of 0.0 Å for Mg, 0.4 Å for As and 0.8 Å for Ca", "hse06_gap_eV": 1.84, "r2scan_rvv10_gap_without_spin_orbit_coupling_eV": 1.64, "spin_orbit_coupling_included": true, "bare_ionisation_energy_eV": 4.03, "bare_electron_affinity_eV": 2.18}, "film": {"formula": "GeS2", "space_group": "P2_1/c", "lattice_lengths_A": [6.717, 16.117, 11.461], "face": "(001)", "cells_in_the_ending": 1, "outer_planes_before_relaxing": "S₅, S at 0.5 Å, Ge₄S₂ at 1.3 Å, Ge₄S₂ at 2.2 Å", "on_the_relaxed_bare_face": "each element's outermost atom lies at a depth of 0.0 Å for S and 1.3 Å for Ge", "note": "The lattice lengths are the unstrained crystal's, and the bare levels the strained film's.", "hse06_gap_eV": 3.46, "r2scan_rvv10_gap_without_spin_orbit_coupling_eV": 2.72, "spin_orbit_coupling_included": true, "bare_ionisation_energy_eV": 7.08, "bare_electron_affinity_eV": 3.62}, "fit": "2 cells of GeS₂(001) on 6 of CaMg₂As₂(10-11), with [100] along [1-210], in 208.9 Å² and 372 atoms; the film is strained by −0.3% and −3.2% in the plane and +1.2% along its normal", "values": {"valence_offset_eV": -2.99, "conduction_offset_eV": -1.37, "work_of_separation_J_per_m2": 0.28, "shortest_distance_across_A": 2.63, "interface_dipole_eV": 0.07, "alignment": "staggered (type II), with the lower conduction edge in GeS₂ and the higher valence edge in CaMg₂As₂"}, "standard_errors": {}, "definitions": {"valence_offset_eV": "The film's valence edge less the substrate's.", "conduction_offset_eV": "The film's conduction edge less the substrate's.", "work_of_separation_J_per_m2": "The energy to part the interface into two relaxed slabs, with the film still strained.", "shortest_distance_across_A": "The shortest distance between an atom of the substrate and one of the film.", "interface_dipole_eV": "How far joining raises the film's levels against the substrate's, from where a common vacuum level puts them."}, "search": ["the learned potential PET-MAD, with D3's dispersion, relaxed 32 placings, and has a work of separation of 0.48 J/m² for this one", "CaMg₂As₂ ends, before relaxing and in one cell of its face, in Mg, CaAs at 0.9 Å, As at 1.3 Å, Mg at 2.0 Å", "GeS₂ ends, before relaxing and in one cell of its face, in S₅, S at 0.5 Å, Ge₄S₂ at 1.3 Å, Ge₄S₂ at 2.2 Å"], "other_endings": [], "bonding": "shortest distance across 2.63 Å (S–Mg, the film's atom first); contacts within 1.17 times their covalent radii and 0.7 Å of both atoms' shortest: S–Mg 1.9 per nm² at 2.63–2.87 Å, S–Ca 1.0 per nm² at 3.04–3.16 Å", "structure": {"cell_A": [[-13.006, 0.0, 0.0], [0.0, -16.062, 0.0], [0.0, 0.0, 56.0]], "symbols": "Mg As Ca As Mg Mg As Ca As Mg Mg As Ca As Mg Mg As Ca As Mg Mg As Ca As Mg Mg As Ca As Mg Mg As Ca As Mg Mg As Ca As Mg Mg As Ca As Mg Mg As Ca As Mg Mg As Ca As Mg Mg As Ca As Mg Mg As Ca As Mg Mg As Ca As Mg Mg As Ca As Mg Mg As Ca As Mg Mg As Ca As Mg Mg As Ca As Mg Mg As Ca As Mg Mg As Ca As Mg Mg As Ca As Mg Mg As Ca As Mg Mg As Ca As Mg Mg As Ca As Mg Mg As Ca As Mg Mg As Ca As Mg Mg As Ca As Mg Mg As Ca As Mg Mg As Ca As Mg Mg As Ca As Mg Mg As Ca As Mg Mg As Ca As Mg Mg As Ca As Mg Mg As Ca As Mg Mg As Ca As Mg Mg As Ca As Mg S S S S S S S Ge S Ge Ge Ge Ge Ge Ge S Ge S S S S S S S S S S S S S S Ge S Ge Ge Ge Ge Ge Ge S Ge S S S S S S S S S S S S S S Ge S Ge Ge Ge Ge Ge Ge S Ge S S S S S S S S S S S S S S Ge S Ge Ge Ge Ge Ge Ge S Ge S S S S S S S S S S S S S S Ge S Ge Ge Ge Ge Ge Ge S Ge S S S S S S S S S S S S S S Ge S Ge Ge Ge Ge Ge Ge S Ge S S S S S S S S S S S S S S Ge S Ge Ge Ge Ge Ge Ge S Ge S S S S S S S S S S S S S S Ge S Ge Ge Ge Ge Ge Ge S Ge S S S S S S S", "substrate_atoms": 180, "positions_from_the_learned_potential_A": [[-8.67, -4.22, 7.36], [-10.84, -2.89, 7.79], [-8.67, -0.7, 8.15], [-8.67, -6.64, 8.33], [-10.84, -5.38, 9.15], [-10.84, -2.49, 10.41], [-8.67, -1.15, 11.13], [-8.67, -7.01, 11.42], [-10.84, -4.87, 11.73], [-8.67, -3.55, 12.42], [-8.67, -0.7, 13.74], [-8.67, -7.42, 14.46], [-10.84, -5.27, 14.74], [-8.67, -3.11, 15.01], [-10.84, -1.8, 15.73], [-8.67, -6.98, 17.06], [-10.84, -5.67, 17.78], [-8.67, -3.51, 18.06], [-10.84, -1.35, 18.33], [-8.67, -0.04, 19.05], [-10.84, -5.22, 20.38], [-8.67, -3.91, 21.05], [-10.83, -1.76, 21.36], [-10.83, -7.62, 21.67], [-8.67, -6.29, 22.44], [-8.66, -3.4, 23.66], [-10.84, -2.09, 24.31], [-10.84, -8.04, 24.83], [-8.66, -5.8, 25.05], [-10.88, -4.43, 25.51], [-4.34, -4.22, 7.36], [-6.5, -2.89, 7.79], [-4.34, -0.7, 8.15], [-4.34, -6.64, 8.33], [-6.5, -5.38, 9.15], [-6.5, -2.49, 10.41], [-4.34, -1.15, 11.13], [-4.34, -7.01, 11.42], [-6.5, -4.87, 11.73], [-4.34, -3.55, 12.42], [-4.34, -0.7, 13.74], [-4.34, -7.42, 14.46], [-6.5, -5.27, 14.74], [-4.34, -3.11, 15.01], [-6.5, -1.8, 15.73], [-4.34, -6.98, 17.06], [-6.5, -5.67, 17.78], [-4.34, -3.51, 18.06], [-6.5, -1.35, 18.33], [-4.34, -0.04, 19.05], [-6.5, -5.22, 20.38], [-4.34, -3.9, 21.04], [-6.51, -1.76, 21.38], [-6.51, -7.62, 21.67], [-4.33, -6.3, 22.38], [-4.34, -3.41, 23.65], [-6.51, -2.1, 24.4], [-6.5, -8.04, 24.81], [-4.34, -5.83, 24.95], [-6.48, -4.42, 25.66], [-6.5, -12.25, 7.36], [-8.67, -10.92, 7.79], [-6.5, -8.73, 8.15], [-6.5, -14.67, 8.33], [-8.67, -13.41, 9.15], [-8.67, -10.52, 10.41], [-6.5, -9.19, 11.13], [-6.5, -15.05, 11.42], [-8.67, -12.9, 11.73], [-6.5, -11.58, 12.42], [-6.5, -8.73, 13.74], [-6.5, -15.46, 14.46], [-8.67, -13.3, 14.74], [-6.5, -11.14, 15.01], [-8.67, -9.83, 15.73], [-6.5, -15.01, 17.06], [-8.67, -13.7, 17.78], [-6.5, -11.54, 18.06], [-8.67, -9.38, 18.33], [-6.5, -8.07, 19.05], [-8.67, -13.25, 20.38], [-6.5, -11.92, 21.04], [-8.67, -9.78, 21.42], [-8.67, -15.64, 21.64], [-6.49, -14.32, 22.35], [-6.52, -11.44, 23.66], [-8.67, -10.16, 24.47], [-8.67, -0.03, 24.68], [-6.48, -13.89, 24.9], [-8.67, -12.58, 25.61], [-0.0, -4.22, 7.36], [-2.17, -2.89, 7.79], [-0.0, -0.7, 8.15], [-0.0, -6.64, 8.33], [-2.17, -5.38, 9.15], [-2.17, -2.49, 10.41], [-0.0, -1.15, 11.13], [-0.0, -7.01, 11.42], [-2.17, -4.87, 11.73], [-13.01, -3.55, 12.42], [-0.0, -0.7, 13.74], [-13.01, -7.42, 14.46], [-2.17, -5.27, 14.74], [-0.0, -3.11, 15.01], [-2.17, -1.8, 15.73], [-0.0, -6.98, 17.06], [-2.17, -5.67, 17.78], [-13.01, -3.51, 18.06], [-2.17, -1.35, 18.33], [-13.01, -0.04, 19.05], [-2.17, -5.22, 20.38], [-0.0, -3.9, 21.02], [-2.17, -1.77, 21.39], [-2.17, -7.63, 21.66], [-0.0, -6.3, 22.37], [-0.01, -3.4, 23.61], [-2.16, -2.14, 24.43], [-2.15, -8.09, 24.79], [-13.0, -5.84, 24.93], [-2.15, -4.54, 25.53], [-2.17, -12.25, 7.36], [-4.34, -10.92, 7.79], [-2.17, -8.73, 8.15], [-2.17, -14.67, 8.33], [-4.34, -13.41, 9.15], [-4.34, -10.52, 10.41], [-2.17, -9.19, 11.13], [-2.17, -15.05, 11.42], [-4.34, -12.9, 11.73], [-2.17, -11.58, 12.42], [-2.17, -8.73, 13.74], [-2.17, -15.46, 14.46], [-4.34, -13.3, 14.74], [-2.17, -11.14, 15.01], [-4.34, -9.83, 15.73], [-2.17, -15.01, 17.06], [-4.34, -13.7, 17.78], [-2.17, -11.54, 18.06], [-4.34, -9.38, 18.33], [-2.17, -8.07, 19.05], [-4.34, -13.25, 20.38], [-2.17, -11.91, 21.02], [-4.34, -9.78, 21.41], [-4.34, -15.67, 21.62], [-2.17, -14.34, 22.28], [-2.14, -11.44, 23.63], [-4.33, -10.16, 24.45], [-4.32, -0.04, 24.69], [-2.18, -13.92, 24.79], [-4.31, -12.58, 25.44], [-10.84, -12.25, 7.36], [-0.0, -10.92, 7.79], [-10.84, -8.73, 8.15], [-10.84, -14.67, 8.33], [-0.0, -13.41, 9.15], [-0.0, -10.52, 10.41], [-10.84, -9.19, 11.13], [-10.84, -15.05, 11.42], [-0.0, -12.9, 11.73], [-10.84, -11.58, 12.42], [-10.84, -8.73, 13.74], [-10.84, -15.46, 14.46], [-13.01, -13.3, 14.74], [-10.84, -11.14, 15.01], [-13.01, -9.83, 15.73], [-10.84, -15.01, 17.06], [-13.01, -13.7, 17.78], [-10.84, -11.54, 18.06], [-0.0, -9.38, 18.33], [-10.84, -8.07, 19.05], [-0.0, -13.25, 20.38], [-10.84, -11.92, 21.07], [-12.99, -9.78, 21.42], [-13.0, -15.65, 21.62], [-10.84, -14.32, 22.39], [-10.84, -11.44, 23.7], [-0.0, -10.18, 24.51], [-13.01, -0.04, 24.62], [-10.84, -13.89, 24.98], [-0.04, -12.62, 25.57], [-10.36, -10.67, 48.64], [-7.09, -10.64, 48.64], [-8.48, -7.18, 48.48], [-11.75, -13.99, 48.34], [-7.9, -3.6, 48.27], [-11.13, -1.48, 48.2], [-11.15, -4.99, 47.38], [-8.95, -5.33, 47.33], [-7.9, -0.14, 47.27], [-8.72, -10.97, 47.21], [-12.2, -15.85, 47.2], [-11.97, -10.27, 47.19], [-7.9, -2.23, 46.53], [-7.66, -7.81, 46.49], [-11.14, -2.94, 46.53], [-11.97, -8.2, 46.42], [-10.92, -13.37, 46.35], [-8.72, -13.0, 46.3], [-8.74, -9.52, 45.55], [-11.97, -11.62, 45.43], [-8.11, -5.96, 45.35], [-11.38, -15.22, 45.22], [-12.76, -2.58, 45.1], [-9.49, -2.66, 45.09], [-10.37, -8.06, 42.81], [-7.09, -8.13, 42.8], [-8.41, -11.6, 42.69], [-11.7, -4.82, 42.52], [-7.79, -15.19, 42.49], [-11.02, -1.26, 42.34], [-11.05, -13.81, 41.62], [-8.85, -13.45, 41.56], [-7.81, -2.56, 41.47], [-8.72, -7.81, 41.37], [-12.12, -2.95, 41.38], [-11.96, -8.5, 41.35], [-7.81, -0.47, 40.73], [-7.63, -10.96, 40.69], [-11.03, -15.83, 40.71], [-11.94, -10.58, 40.6], [-10.9, -5.43, 40.52], [-8.71, -5.79, 40.45], [-8.75, -9.29, 39.73], [-11.97, -7.16, 39.58], [-8.05, -12.83, 39.56], [-11.34, -3.58, 39.38], [-12.67, -0.1, 39.29], [-9.39, -0.03, 39.27], [-10.3, -10.77, 37.02], [-7.01, -10.7, 37.0], [-8.33, -7.22, 36.9], [-11.63, -14.01, 36.72], [-7.72, -3.63, 36.69], [-10.94, -1.5, 36.55], [-10.97, -5.0, 35.83], [-8.77, -5.37, 35.76], [-7.74, -0.19, 35.67], [-8.65, -11.02, 35.58], [-12.05, -15.88, 35.58], [-11.88, -10.33, 35.55], [-7.73, -2.28, 34.93], [-7.56, -7.85, 34.9], [-10.96, -2.98, 34.91], [-11.87, -8.25, 34.8], [-10.82, -13.39, 34.72], [-8.63, -13.04, 34.66], [-8.67, -9.54, 33.94], [-11.9, -11.67, 33.78], [-7.97, -5.98, 33.77], [-11.27, -15.24, 33.59], [-12.6, -2.65, 33.49], [-9.31, -2.72, 33.47], [-10.23, -8.19, 31.29], [-6.87, -8.37, 31.32], [-8.33, -11.61, 31.13], [-11.61, -4.81, 30.96], [-7.83, -15.2, 31.0], [-11.05, -1.18, 30.73], [-11.04, -13.78, 29.88], [-8.85, -13.46, 30.04], [-7.77, -2.61, 30.06], [-8.51, -7.91, 29.94], [-12.02, -2.96, 29.81], [-11.74, -8.53, 29.73], [-7.76, -0.53, 29.28], [-7.47, -10.98, 29.17], [-11.01, -15.82, 29.03], [-11.78, -10.58, 28.89], [-10.58, -5.46, 29.09], [-8.4, -5.83, 29.2], [-8.52, -9.27, 28.17], [-11.65, -7.12, 28.01], [-7.85, -12.9, 28.07], [-10.83, -3.56, 27.95], [-12.65, -0.08, 27.6], [-9.28, -0.14, 27.72], [-3.86, -10.67, 48.64], [-0.59, -10.64, 48.64], [-1.97, -7.18, 48.48], [-5.25, -13.99, 48.34], [-1.39, -3.6, 48.27], [-4.63, -1.48, 48.2], [-4.64, -4.99, 47.38], [-2.45, -5.33, 47.33], [-1.39, -0.14, 47.27], [-2.22, -10.97, 47.21], [-5.7, -15.85, 47.2], [-5.46, -10.27, 47.19], [-1.4, -2.23, 46.53], [-1.15, -7.81, 46.49], [-4.64, -2.94, 46.53], [-5.46, -8.2, 46.42], [-4.42, -13.37, 46.35], [-2.22, -13.0, 46.3], [-2.24, -9.52, 45.55], [-5.46, -11.62, 45.43], [-1.61, -5.96, 45.35], [-4.88, -15.22, 45.22], [-6.26, -2.58, 45.1], [-2.99, -2.66, 45.09], [-3.87, -8.06, 42.81], [-0.58, -8.13, 42.8], [-1.91, -11.6, 42.69], [-5.2, -4.82, 42.52], [-1.29, -15.19, 42.49], [-4.52, -1.26, 42.34], [-4.55, -13.81, 41.62], [-2.35, -13.45, 41.56], [-1.3, -2.56, 41.47], [-2.22, -7.81, 41.37], [-5.62, -2.95, 41.38], [-5.45, -8.5, 41.35], [-1.3, -0.47, 40.73], [-1.13, -10.96, 40.69], [-4.53, -15.83, 40.71], [-5.44, -10.58, 40.6], [-4.4, -5.43, 40.52], [-2.2, -5.79, 40.45], [-2.24, -9.29, 39.73], [-5.46, -7.16, 39.58], [-1.55, -12.83, 39.56], [-4.84, -3.58, 39.38], [-6.17, -0.1, 39.29], [-2.88, -0.03, 39.27], [-3.79, -10.77, 37.02], [-0.51, -10.7, 37.0], [-1.82, -7.22, 36.9], [-5.13, -14.01, 36.72], [-1.22, -3.63, 36.69], [-4.44, -1.5, 36.55], [-4.46, -5.0, 35.83], [-2.27, -5.37, 35.76], [-1.23, -0.19, 35.67], [-2.15, -11.02, 35.58], [-5.55, -15.88, 35.58], [-5.38, -10.33, 35.55], [-1.23, -2.28, 34.93], [-1.05, -7.85, 34.9], [-4.46, -2.98, 34.91], [-5.37, -8.25, 34.8], [-4.32, -13.39, 34.72], [-2.12, -13.04, 34.66], [-2.16, -9.54, 33.94], [-5.39, -11.67, 33.78], [-1.47, -5.98, 33.77], [-4.77, -15.24, 33.59], [-6.09, -2.65, 33.49], [-2.81, -2.72, 33.47], [-3.65, -8.02, 31.14], [-0.44, -8.11, 31.07], [-1.73, -11.58, 31.09], [-5.04, -4.88, 30.9], [-1.18, -15.26, 30.85], [-4.38, -1.34, 30.82], [-4.43, -13.81, 30.09], [-2.23, -13.47, 30.02], [-1.22, -2.67, 29.65], [-2.06, -7.79, 29.63], [-5.58, -2.98, 29.89], [-5.29, -8.6, 29.81], [-1.25, -0.53, 29.06], [-0.97, -10.93, 29.08], [-4.48, -15.87, 29.25], [-5.27, -10.68, 29.03], [-4.35, -5.5, 28.87], [-2.14, -5.78, 28.64], [-2.12, -9.31, 28.02], [-5.37, -7.29, 28.0], [-1.48, -12.78, 27.96], [-4.93, -3.62, 27.78], [-6.12, -0.17, 27.84], [-2.92, -0.06, 27.71]], "relaxed_positions_A": [[-8.67, -4.22, 7.36], [-10.84, -2.89, 7.79], [-8.67, -0.7, 8.15], [-8.67, -6.64, 8.33], [-10.84, -5.38, 9.15], [-10.84, -2.49, 10.41], [-8.67, -1.15, 11.13], [-8.67, -7.01, 11.42], [-10.84, -4.87, 11.73], [-8.67, -3.55, 12.42], [-8.67, -0.7, 13.74], [-8.67, -7.42, 14.46], [-10.84, -5.27, 14.74], [-8.67, -3.11, 15.01], [-10.84, -1.8, 15.73], [-8.67, -6.98, 17.06], [-10.84, -5.67, 17.78], [-8.67, -3.51, 18.06], [-10.84, -1.35, 18.33], [-8.67, -0.04, 19.05], [-10.84, -5.22, 20.38], [-8.67, -3.92, 21.08], [-10.83, -1.76, 21.36], [-10.84, -7.62, 21.68], [-8.68, -6.28, 22.43], [-8.67, -3.4, 23.66], [-10.85, -2.1, 24.36], [-10.85, -8.05, 24.71], [-8.69, -5.83, 25.09], [-10.89, -4.47, 25.44], [-4.34, -4.22, 7.36], [-6.5, -2.89, 7.79], [-4.34, -0.7, 8.15], [-4.34, -6.64, 8.33], [-6.5, -5.38, 9.15], [-6.5, -2.49, 10.41], [-4.34, -1.15, 11.13], [-4.34, -7.01, 11.42], [-6.5, -4.87, 11.73], [-4.34, -3.55, 12.42], [-4.34, -0.7, 13.74], [-4.34, -7.42, 14.46], [-6.5, -5.27, 14.74], [-4.34, -3.11, 15.01], [-6.5, -1.8, 15.73], [-4.34, -6.98, 17.06], [-6.5, -5.67, 17.78], [-4.34, -3.51, 18.06], [-6.5, -1.35, 18.33], [-4.34, -0.04, 19.05], [-6.5, -5.22, 20.38], [-4.34, -3.91, 21.1], [-6.51, -1.76, 21.38], [-6.51, -7.62, 21.69], [-4.34, -6.29, 22.4], [-4.35, -3.4, 23.69], [-6.52, -2.11, 24.47], [-6.52, -8.07, 24.71], [-4.34, -5.84, 25.06], [-6.53, -4.46, 25.62], [-6.5, -12.25, 7.36], [-8.67, -10.92, 7.79], [-6.5, -8.73, 8.15], [-6.5, -14.67, 8.33], [-8.67, -13.41, 9.15], [-8.67, -10.52, 10.41], [-6.5, -9.19, 11.13], [-6.5, -15.05, 11.42], [-8.67, -12.9, 11.73], [-6.5, -11.58, 12.42], [-6.5, -8.73, 13.74], [-6.5, -15.46, 14.46], [-8.67, -13.3, 14.74], [-6.5, -11.14, 15.01], [-8.67, -9.83, 15.73], [-6.5, -15.01, 17.06], [-8.67, -13.7, 17.78], [-6.5, -11.54, 18.06], [-8.67, -9.38, 18.33], [-6.5, -8.07, 19.05], [-8.67, -13.25, 20.38], [-6.5, -11.92, 21.08], [-8.67, -9.79, 21.41], [-8.67, -15.64, 21.64], [-6.5, -14.31, 22.36], [-6.51, -11.44, 23.68], [-8.67, -10.18, 24.54], [-8.69, -0.03, 24.6], [-6.49, -13.91, 24.95], [-8.67, -12.6, 25.57], [-0.0, -4.22, 7.36], [-2.17, -2.89, 7.79], [-0.0, -0.7, 8.15], [-0.0, -6.64, 8.33], [-2.17, -5.38, 9.15], [-2.17, -2.49, 10.41], [-0.0, -1.15, 11.13], [-0.0, -7.01, 11.42], [-2.17, -4.87, 11.73], [-13.01, -3.55, 12.42], [0.0, -0.7, 13.74], [-13.01, -7.42, 14.46], [-2.17, -5.27, 14.74], [0.0, -3.11, 15.01], [-2.17, -1.8, 15.73], [0.0, -6.98, 17.06], [-2.17, -5.67, 17.78], [-13.01, -3.51, 18.06], [-2.17, -1.35, 18.33], [-13.01, -0.04, 19.05], [-2.17, -5.22, 20.38], [-0.01, -3.91, 21.05], [-2.17, -1.77, 21.37], [-2.17, -7.63, 21.68], [-0.0, -6.29, 22.38], [-0.02, -3.4, 23.62], [-2.16, -2.14, 24.49], [-2.15, -8.09, 24.68], [-13.02, -5.87, 24.98], [-2.14, -4.53, 25.52], [-2.17, -12.25, 7.36], [-4.34, -10.92, 7.79], [-2.17, -8.73, 8.15], [-2.17, -14.67, 8.33], [-4.34, -13.41, 9.15], [-4.34, -10.52, 10.41], [-2.17, -9.19, 11.13], [-2.17, -15.05, 11.42], [-4.34, -12.9, 11.73], [-2.17, -11.58, 12.42], [-2.17, -8.73, 13.74], [-2.17, -15.46, 14.46], [-4.34, -13.3, 14.74], [-2.17, -11.14, 15.01], [-4.34, -9.83, 15.73], [-2.17, -15.01, 17.06], [-4.34, -13.7, 17.78], [-2.17, -11.54, 18.06], [-4.34, -9.38, 18.33], [-2.17, -8.07, 19.05], [-4.34, -13.25, 20.38], [-2.17, -11.92, 21.06], [-4.34, -9.79, 21.4], [-4.34, -15.67, 21.63], [-2.17, -14.34, 22.3], [-2.16, -11.45, 23.65], [-4.33, -10.16, 24.5], [-4.33, -0.03, 24.59], [-2.18, -13.95, 24.85], [-4.31, -12.59, 25.45], [-10.84, -12.25, 7.36], [-0.0, -10.92, 7.79], [-10.84, -8.73, 8.15], [-10.84, -14.67, 8.33], [-0.0, -13.41, 9.15], [-0.0, -10.52, 10.41], [-10.84, -9.19, 11.13], [-10.84, -15.05, 11.42], [-0.0, -12.9, 11.73], [-10.84, -11.58, 12.42], [-10.84, -8.73, 13.74], [-10.84, -15.46, 14.46], [-13.01, -13.3, 14.74], [-10.84, -11.14, 15.01], [-13.01, -9.83, 15.73], [-10.84, -15.01, 17.06], [-13.01, -13.7, 17.78], [-10.84, -11.54, 18.06], [0.0, -9.38, 18.33], [-10.84, -8.07, 19.05], [0.0, -13.25, 20.38], [-10.84, -11.93, 21.11], [-13.0, -9.79, 21.4], [-13.0, -15.65, 21.62], [-10.84, -14.32, 22.39], [-10.84, -11.45, 23.72], [-0.01, -10.2, 24.56], [-13.01, -0.05, 24.55], [-10.84, -13.93, 25.03], [-0.03, -12.65, 25.51], [-10.39, -10.75, 48.66], [-7.12, -10.72, 48.65], [-8.51, -7.25, 48.49], [-11.78, -14.06, 48.35], [-7.93, -3.67, 48.29], [-11.16, -1.55, 48.21], [-11.18, -5.06, 47.4], [-8.98, -5.41, 47.34], [-7.93, -0.21, 47.28], [-8.75, -11.05, 47.22], [-12.23, -15.92, 47.22], [-12.0, -10.35, 47.21], [-7.93, -2.3, 46.55], [-7.68, -7.88, 46.51], [-11.17, -3.02, 46.54], [-12.0, -8.27, 46.43], [-10.95, -13.44, 46.37], [-8.75, -13.07, 46.31], [-8.77, -9.59, 45.56], [-12.0, -11.7, 45.44], [-8.14, -6.03, 45.36], [-11.41, -15.29, 45.23], [-12.79, -2.65, 45.11], [-9.52, -2.73, 45.1], [-10.4, -8.13, 42.83], [-7.12, -8.2, 42.81], [-8.44, -11.67, 42.7], [-11.73, -4.89, 42.53], [-7.82, -15.26, 42.51], [-11.05, -1.33, 42.36], [-11.08, -13.88, 41.63], [-8.88, -13.53, 41.57], [-7.84, -2.63, 41.48], [-8.75, -7.88, 41.39], [-12.15, -3.02, 41.39], [-11.98, -8.57, 41.36], [-7.83, -0.54, 40.75], [-7.66, -11.04, 40.71], [-11.06, -15.91, 40.72], [-11.97, -10.65, 40.62], [-10.93, -5.5, 40.54], [-8.74, -5.86, 40.46], [-8.78, -9.36, 39.74], [-12.0, -7.23, 39.59], [-8.08, -12.91, 39.58], [-11.37, -3.65, 39.4], [-12.7, -0.17, 39.3], [-9.41, -0.1, 39.28], [-10.33, -10.84, 37.03], [-7.04, -10.77, 37.01], [-8.36, -7.29, 36.91], [-11.66, -14.08, 36.73], [-7.75, -3.7, 36.71], [-10.97, -1.57, 36.56], [-11.0, -5.08, 35.84], [-8.8, -5.44, 35.77], [-7.77, -0.26, 35.68], [-8.68, -11.09, 35.59], [-12.08, -15.95, 35.6], [-11.91, -10.41, 35.56], [-7.76, -2.35, 34.95], [-7.58, -7.93, 34.91], [-10.99, -3.05, 34.93], [-11.9, -8.32, 34.82], [-10.85, -13.46, 34.74], [-8.66, -13.11, 34.67], [-8.69, -9.61, 33.95], [-11.93, -11.74, 33.79], [-8.0, -6.05, 33.78], [-11.3, -15.31, 33.6], [-12.63, -2.73, 33.5], [-9.34, -2.8, 33.49], [-10.21, -8.19, 31.3], [-6.88, -8.37, 31.36], [-8.36, -11.6, 31.12], [-11.6, -4.81, 30.94], [-7.83, -15.21, 31.01], [-11.04, -1.19, 30.69], [-11.02, -13.78, 29.91], [-8.82, -13.47, 30.01], [-7.76, -2.61, 30.08], [-8.49, -7.94, 29.94], [-12.0, -2.97, 29.74], [-11.74, -8.53, 29.75], [-7.77, -0.54, 29.27], [-7.45, -11.0, 29.15], [-11.01, -15.81, 29.0], [-11.79, -10.6, 28.97], [-10.55, -5.47, 29.06], [-8.38, -5.84, 29.24], [-8.48, -9.28, 28.14], [-11.66, -7.13, 28.01], [-7.78, -12.93, 28.07], [-10.78, -3.57, 27.91], [-12.65, -0.07, 27.57], [-9.27, -0.09, 27.7], [-3.89, -10.75, 48.66], [-0.62, -10.72, 48.65], [-2.0, -7.25, 48.49], [-5.28, -14.06, 48.35], [-1.42, -3.67, 48.29], [-4.66, -1.55, 48.21], [-4.67, -5.06, 47.4], [-2.48, -5.41, 47.34], [-1.42, -0.21, 47.28], [-2.24, -11.05, 47.22], [-5.73, -15.92, 47.22], [-5.49, -10.35, 47.21], [-1.43, -2.3, 46.55], [-1.18, -7.88, 46.51], [-4.67, -3.02, 46.54], [-5.49, -8.27, 46.43], [-4.44, -13.44, 46.37], [-2.25, -13.07, 46.31], [-2.27, -9.59, 45.56], [-5.49, -11.7, 45.44], [-1.64, -6.03, 45.36], [-4.91, -15.29, 45.23], [-6.29, -2.65, 45.11], [-3.02, -2.73, 45.1], [-3.9, -8.13, 42.83], [-0.61, -8.2, 42.81], [-1.94, -11.67, 42.7], [-5.23, -4.89, 42.53], [-1.32, -15.26, 42.51], [-4.55, -1.33, 42.36], [-4.57, -13.88, 41.63], [-2.38, -13.53, 41.57], [-1.33, -2.63, 41.48], [-2.25, -7.88, 41.39], [-5.65, -3.02, 41.39], [-5.48, -8.57, 41.36], [-1.33, -0.54, 40.75], [-1.16, -11.04, 40.71], [-4.56, -15.91, 40.72], [-5.47, -10.65, 40.62], [-4.43, -5.5, 40.54], [-2.23, -5.86, 40.46], [-2.27, -9.36, 39.74], [-5.49, -7.23, 39.59], [-1.57, -12.91, 39.58], [-4.87, -3.65, 39.4], [-6.2, -0.17, 39.3], [-2.91, -0.1, 39.28], [-3.82, -10.84, 37.03], [-0.54, -10.77, 37.01], [-1.85, -7.29, 36.91], [-5.16, -14.08, 36.73], [-1.25, -3.7, 36.71], [-4.47, -1.57, 36.56], [-4.49, -5.08, 35.84], [-2.3, -5.44, 35.77], [-1.26, -0.26, 35.68], [-2.17, -11.09, 35.59], [-5.57, -15.95, 35.6], [-5.4, -10.41, 35.56], [-1.26, -2.35, 34.95], [-1.08, -7.93, 34.91], [-4.49, -3.05, 34.93], [-5.4, -8.32, 34.82], [-4.35, -13.46, 34.74], [-2.15, -13.11, 34.67], [-2.19, -9.61, 33.95], [-5.42, -11.74, 33.79], [-1.5, -6.05, 33.78], [-4.8, -15.31, 33.6], [-6.12, -2.73, 33.5], [-2.84, -2.8, 33.49], [-3.65, -8.03, 31.2], [-0.42, -8.12, 31.13], [-1.76, -11.57, 31.1], [-5.07, -4.91, 30.86], [-1.15, -15.24, 30.84], [-4.36, -1.4, 30.83], [-4.43, -13.84, 30.19], [-2.24, -13.46, 30.01], [-1.2, -2.65, 29.66], [-2.05, -7.78, 29.7], [-5.57, -3.0, 29.82], [-5.27, -8.59, 29.84], [-1.24, -0.51, 29.05], [-0.98, -10.93, 29.09], [-4.47, -15.88, 29.29], [-5.25, -10.7, 29.15], [-4.32, -5.51, 28.83], [-2.1, -5.76, 28.76], [-2.09, -9.27, 28.06], [-5.29, -7.34, 27.98], [-1.54, -12.76, 27.95], [-4.91, -3.66, 27.72], [-6.09, -0.2, 27.87], [-2.92, 0.01, 27.73]], "largest_force_eV_per_A": 0.026}, "run_times": ["structure search with the learned potential PET-MAD and D3 (372 atoms): 722 s on 16 vCPUs (Intel Xeon).", "r²SCAN+rVV10 potentials and edges of a bulk crystal in our DFT code, 2 runs (5 to 48 atoms): 8 to 17 s each on 16 vCPUs (AMD EPYC).", "HSE06 band edges of a bulk crystal in our DFT code (5 atoms): 8 s on 16 vCPUs (AMD EPYC).", "HSE06 band edges of a bulk crystal in our DFT code (48 atoms): 70 s on 60 vCPUs (Intel Xeon).", "r²SCAN+rVV10 relaxation of a slab in our DFT code (372 atoms): 1,775 s on 60 vCPUs (Intel Xeon).", "r²SCAN+rVV10 single point of a slab in our DFT code (372 atoms): 614 s on 60 vCPUs (Intel Xeon).", "r²SCAN+rVV10 relaxation of a slab in our DFT code, 2 runs (180 to 192 atoms): 361 to 412 s each on 16 vCPUs (Intel Xeon).", "r²SCAN+rVV10 single point of a slab in our DFT code, 2 runs (180 to 192 atoms): 168 to 421 s each on 16 vCPUs (AMD EPYC, Intel Xeon)."]}